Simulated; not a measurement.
{"property": "local vibrational modes of a defect", "host": "wurtzite GaN", "formula": "GaN", "defect": "Li on a site of Ga paired with P on a site of N", "symbol": "Li_Ga–P_N", "charge": "-2", "space_group_of_the_host": "P6_3mc", "series": ["Local modes of Li on a site of Ga paired with another defect, in wurtzite GaN", "Local modes of Li_Ga–P_N in wurtzite GaN, by charge", "Local modes of Li_Ga–P_N(-2) across hosts"], "method": "Every value is calculated by DFT, and not measured, in the plane-wave PAW program VASP 6.6.1, and is in the meta-GGA r²SCAN unless it's under another method's name. The cell has 72 sites, on the lattice of r²SCAN in our DFT code, with one mean-value k-point, a cutoff of 500 eV and the PAW files Ga_d_GW, Li_sv_GW, N_GW_new and P_GW. Its charge has a uniform background, and its forces no correction for that. Each run began with a rough one in PBEsol, from neutral atoms, whose mismatch in charge can set off a BRMIX warning there. The form and spin that it starts from were the lowest at this charge in HSE06, in a search of many sites, shapes and spins in our DFT code, on an earlier build, in which this charge is stable for some Fermi levels. That leaves out states whose carrier spreads into the host's bands. Such a search misses a lower form in about 4% of cases. r²SCAN relaxed that start, and moved the light atom (Li#1) by ±0.02 Å along three axes. The other force constants began as the perfect supercell's in r²SCAN, with guessed springs for new bonds. Those that a local mode needs were then calculated, by further moves along it, until at least 95% of it lay along calculated moves. That analysis is by our own code. To compare methods, the screened hybrid HSE06 and the GGAs PBEsol and RPBE were each set to relax the defect in that cell, and to move it there along the highest of those modes, up to three (only the highest of a degenerate set), allowing for a small change in their shape. All keep that one lattice. Each method's own would change its values. There is no dispersion term, spin–orbit coupling, temperature or zero-point expansion of the lattice.", "lab_check": "For modes of heavier atoms, r²SCAN passed a check against 45 measured lines in semiconductors, with none in an oxide. It found no mode for one. Its harmonic values of the rest were 2.0% off on average and 9% at worst, and its changes between defects in one host were 8% off, with the right sign in 269 of the 270 that were over 3%. HSE06 was about 2% off, and PBEsol and RPBE 3 to 4% too low. Over both H and heavier atoms, 45 isotope shifts were 4.6% off. Most of the measured lines were read in abstracts, reviews and tables, and no mode in a gap of the host's bands was among them.", "known_error": "In 95 defects in oxides, nitrides and other crystals with wide gaps, a cell of about twice this size changed local modes by 0.5% on average and 2.6% at most, but for one that relaxed otherwise. A 2×2×2 k-mesh changed those of about 120 defects by 0.2% on average and 3% at most. Harder PAW files at 950 eV changed 115 defects' modes by 0.5% on average and 7% at most. Moving every atom changed three defects' by at most 0.2%. A mode near a band's edge can count as local in one cell and not in another, and one can be missed if it's weakly localised, above all in a gap, or if it lies mostly on a displaced neighbour. Under 1,000 cm⁻¹ HSE06's values, which come from its forces, are now and then rough. ", "definitions": "A local mode here lies outside the perfect crystal's phonon bands (over 1% above their top, or in a gap and 2.5% clear of them), and has at least 30% of its kinetic energy on the light atoms and their neighbours. The defect's other atoms may have modes of their own, which are given apart, and only where they were calculated and lie over 2% above the bands. The point group is that of the atoms within about 3 Å of the defect, to 0.05 Å. Modes that it makes degenerate are given as one, at their mean, since the cell's shape and its k-points can split them, and can lower the point group too. Wavenumbers are harmonic unless they're called anharmonic, and are for each element's commonest isotope. Whether a mode shows in infrared absorption or Raman scattering isn't calculated. A light atom's force constants and own wavenumbers are with every other atom held, along its three principal axes, and aren't lines of a spectrum. Its quartiles are those of the wavenumbers among which its kinetic energy along that axis is shared once all atoms move. Inside the host's bands these are rough, since they rest mostly on the perfect crystal's force constants, and are no sharp lines. A small v is a vacancy.", "structure_in_r²SCAN": {"shape": "One Li lies 0.54 Å from a 4-fold site of Ga, with 3 N at 1.99 Å and 1 P at 2.22 Å. One P lies on a 4-fold site of N, with 3 Ga at 2.19 Å and 1 Li at 2.22 Å. Those two atoms are 2.22 Å apart.", "point_group": "C3v", "atoms_Å": {"Li#1": "0.000 0.000 0.000", "N#2": "-0.002 1.976 -0.201", "N#3": "-1.718 -0.977 -0.205", "N#4": "1.715 -0.990 -0.206", "P#5": "-0.008 0.000 2.223", "Ga#6": "3.154 -0.026 0.521", "Ga#7": "1.706 -0.980 3.175", "Ga#8": "1.617 -0.931 -2.080", "Ga#9": "0.006 1.856 -2.074", "Ga#10": "1.553 2.731 0.529", "Ga#11": "1.584 -2.716 0.527"}, "largest_force_left_eV/Å": 0.006}, "electrons_in_r²SCAN": {"net_spin_μB": 0, "least_gap_within_one_spin_at_the_k_point_eV": 2.71, "energies_of_other_net_spins_above_it_unrelaxed_eV": {"2 μB": 2.84}}, "top_of_the_host's_phonon_bands_in_r²SCAN": "742 cm⁻¹, from the force constants of a perfect cell of 156 sites. Those lack the long-range field of the longest longitudinal optical waves, which may lie higher, or in a gap. Without that field a gap among the optical bands can also close, and a mode in it then isn't listed.", "local_modes": [{"r²SCAN_wavenumber_cm⁻¹": 773, "degeneracy": 1, "lies": "4% above the host's phonon bands, but so near them that the longest longitudinal optical waves, which the cell lacks, may reach it", "motion": "It's mostly a motion of other atoms, with under a tenth of its kinetic energy on Li#1.", "shares_of_its_kinetic_energy": {"N#3": 0.28, "N#2": 0.27, "N#4": 0.2}, "moves_for_a_longest_of_1": {"Li#1": "0.01 -0.01 -0.22", "N#2": "0.01 0.35 0.93", "N#3": "-0.31 -0.17 0.93", "N#4": "0.27 -0.13 0.80", "Ga#6": "-0.04 -0.02 -0.03", "Ga#8": "-0.03 0.01 -0.07", "Ga#9": "0.00 -0.03 -0.08", "Ga#10": "-0.04 -0.02 -0.03"}, "changes_of_bonds_with_those_moves": {"Li#1–N#2": 0.23, "Li#1–N#3": 0.24, "Li#1–N#4": 0.17, "Li#1–P#5": 0.21}, "by_method_cm⁻¹": {"r²SCAN": 773, "HSE06": 776, "PBEsol": 749, "RPBE": 755}, "methods'_range_as_%_of_their_mean": 3.6}, {"r²SCAN_wavenumber_cm⁻¹": 760, "degeneracy": 2, "split_in_this_cell_into_cm⁻¹": [761, 759], "lies": "2% above the host's phonon bands, but so near them that the longest longitudinal optical waves, which the cell lacks, may reach it", "motion": "It's mostly a motion of other atoms, with under a tenth of its kinetic energy on Li#1.", "shares_of_its_kinetic_energy": {"N#2": 0.25, "N#3": 0.23, "N#4": 0.21}, "by_method_cm⁻¹": {"r²SCAN": 761, "HSE06": 764, "PBEsol": 737, "RPBE": 743}, "methods'_range_as_%_of_their_mean": 3.6}, {"r²SCAN_wavenumber_cm⁻¹": 751, "degeneracy": 2, "split_in_this_cell_into_cm⁻¹": [752, 750], "lies": "1% above the host's phonon bands, but so near them that the longest longitudinal optical waves, which the cell lacks, may reach it", "motion": "It's mostly a motion of other atoms, with under a tenth of its kinetic energy on Li#1.", "shares_of_its_kinetic_energy": {"N#4": 0.28, "N#3": 0.24, "N#2": 0.23}, "by_method_cm⁻¹": {"r²SCAN": 752, "HSE06": 753, "PBEsol": 729, "RPBE": 734}, "methods'_range_as_%_of_their_mean": 3.3}, {"r²SCAN_wavenumber_cm⁻¹": 478, "degeneracy": 1, "lies": "in the gap between the host's phonon bands, from 342 to 538 cm⁻¹", "motion": "It's mostly a motion of other atoms, with under a tenth of its kinetic energy on Li#1.", "shares_of_its_kinetic_energy": {"N#4": 0.26, "N#2": 0.22, "N#3": 0.21, "P#5": 0.07}, "moves_for_a_longest_of_1": {"Li#1": "-0.10 0.03 -0.06", "N#2": "-0.01 0.88 -0.31", "N#3": "-0.74 -0.42 -0.30", "N#4": "0.81 -0.48 -0.33", "P#5": "-0.02 0.08 0.34", "Ga#6": "-0.10 -0.02 -0.03", "Ga#7": "-0.04 0.02 -0.03", "Ga#8": "-0.03 0.02 0.10", "Ga#9": "0.00 -0.04 0.10", "Ga#10": "-0.07 -0.07 -0.03", "Ga#11": "-0.02 0.10 -0.02"}, "changes_of_bonds_with_those_moves": {"Li#1–N#2": 0.88, "Li#1–N#3": 0.8, "Li#1–N#4": 1.07, "Li#1–P#5": 0.41}}, {"r²SCAN_wavenumber_cm⁻¹": 469, "degeneracy": 2, "split_in_this_cell_into_cm⁻¹": [470, 467], "lies": "in the gap between the host's phonon bands, from 342 to 538 cm⁻¹", "motion": "It's mostly a motion of other atoms, with under a tenth of its kinetic energy on Li#1.", "shares_of_its_kinetic_energy": {"P#5": 0.71, "Ga#7": 0.08}}, {"r²SCAN_wavenumber_cm⁻¹": 410, "degeneracy": 2, "split_in_this_cell_into_cm⁻¹": [410, 409], "lies": "in the gap between the host's phonon bands, from 342 to 538 cm⁻¹", "shares_of_its_kinetic_energy": {"Li#1": 0.24, "N#2": 0.12, "N#3": 0.12, "N#4": 0.12, "Ga#11": 0.04, "Ga#6": 0.04, "Ga#8": 0.04, "Ga#10": 0.04, "Ga#9": 0.04}, "isotopes_in_r²SCAN": [{"change": "⁶Li in place of ⁷Li at Li#1", "wavenumber_cm⁻¹": 416, "shift_cm⁻¹": 6.6}]}, {"r²SCAN_wavenumber_cm⁻¹": 389, "degeneracy": 1, "lies": "in the gap between the host's phonon bands, from 342 to 538 cm⁻¹", "shares_of_its_kinetic_energy": {"P#5": 0.32, "Ga#7": 0.12, "Li#1": 0.11, "Ga#8": 0.02}, "moves_for_a_longest_of_1": {"Li#1": "-0.04 -0.05 -1.00", "N#2": "0.00 0.17 -0.07", "N#3": "-0.18 -0.11 -0.09", "N#4": "0.16 -0.10 -0.08", "P#5": "0.00 0.01 -0.80", "Ga#7": "0.25 -0.15 0.16", "Ga#8": "-0.07 0.06 0.09", "Ga#9": "0.00 -0.10 0.09"}, "changes_of_bonds_with_those_moves": {"Li#1–N#2": 0.12, "Li#1–P#5": 0.19}, "isotopes_in_r²SCAN": [{"change": "⁶Li in place of ⁷Li at Li#1", "wavenumber_cm⁻¹": 392, "shift_cm⁻¹": 3.0}]}], "light_atoms_in_r²SCAN": [{"atom": "Li#1", "neighbours_Å": {"N#2": 1.986, "N#3": 1.987, "N#4": 1.991, "P#5": 2.223}, "principal_axes": [{"axis": "0.01 -0.03 1.00", "force_constant_eV/Å²": 7.46, "own_wavenumber_cm⁻¹": 538, "quartiles_cm⁻¹": [560, 570, 590]}, {"axis": "0.59 0.81 0.02", "force_constant_eV/Å²": 6.33, "own_wavenumber_cm⁻¹": 495, "quartiles_cm⁻¹": [410, 540, 540]}, {"axis": "0.81 -0.59 -0.02", "force_constant_eV/Å²": 6.16, "own_wavenumber_cm⁻¹": 489, "quartiles_cm⁻¹": [410, 530, 530]}]}], "bonds_by_method_Å": {"mean from Li#1 to N#2, N#3 and N#4": {"r²SCAN": 1.988, "HSE06": 1.994, "PBEsol": 1.989, "RPBE": 1.964}}, "host_crystal": {"primitive_cell_Å": ["3.1839 0.0000 0.0000", "-1.5920 2.7574 0.0000", "0.0000 0.0000 5.1846"], "supercell_matrices": {"72 sites": [[-2, 1, 1], [2, -1, 1], [3, 3, 1]]}}, "run_times": ["r²SCAN relaxation, force constants and local modes, in VASP, in the small cell (72 atoms): 6,357 s on 16 vCPUs (AMD EPYC).", "HSE06 relaxation and displacements, in VASP, in the small cell (72 atoms): 2,814 s on 32 vCPUs (Intel Xeon).", "PBEsol relaxation and displacements, in VASP, in the small cell (72 atoms): 611 s on 16 vCPUs (AMD EPYC).", "RPBE relaxation and displacements, in VASP, in the small cell (72 atoms): 862 s on 16 vCPUs (AMD EPYC).", "r²SCAN single point at another spin, in VASP, in the small cell (72 atoms): 230 s on 16 vCPUs (AMD EPYC)."]}